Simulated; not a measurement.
{"material": "P-3m1 PtS₂(0001) on P-3m1 SrMg₂Bi₂(0001)", "family": "junctions of semiconductors and insulators", "design": {"substrate": "SrMg2Bi2", "film": "PtS2", "fit": 1}, "method": "One abrupt interface between two stoichiometric slabs in vacuum, at 0 K, with the film strained to the substrate. Indices are on the axes of each space group's standard setting. Each crystal was relaxed beforehand in r²SCAN+rVV10 in VASP. The learned potential PET-MAD ranked its faces and endings, and with D3 chose the arrangement, and but for magnetic metals and some other magnets set the film's thinning and inner displacements and each slab's far face, which DFT holds as they are. r²SCAN+rVV10 in our DFT code (PAW, 480 eV, dipole correction) relaxed up to 6 Å on each side of the interface, and the same atoms of each slab alone, for up to three pairs of endings. The values are those of the pair with the highest work of separation less the cost of its two cuts, which is the potential's less what the bare slabs gain in DFT. Band edges are those of the unstrained bulk crystals in HSE06, plus any spin–orbit shift, lined up by the atoms' potentials in each slab's middle, and followed to the interface along any field there. The spin–orbit shifts of SrMg₂Bi₂ are HSE06's own, on that build. They're how far the whole zone's edges move, against the mean potential, when the coupling is turned on. The spin–orbit shifts of PtS₂ are from r²SCAN in VASP.", "check_against_measurements": {"summary": "The valence offsets were compared with published measurements on 103 pairs, whatever face was measured, and the conduction offsets on 40, many of them derived from measured gaps. They were 0.91 and 0.93 eV off (root mean square). Half of the valence offsets were within 0.38 eV, but 19 missed by over 1 eV, and the worst by 3.9 eV. Sorted afterwards, those with a face that is said to be made neutral by a partly filled plane, or with a warning of a field, did no better than predicting no change, and those with a gap of over 6 eV were about 1.2 eV off. The work and the dipole are unchecked. About a fifth of the library was added after this comparison: most of its magnets, ordered alloys and semimetals, every crystal of over 24 atoms, and those with Pr, Nd or a noble gas.", "properties": {"valence offset": {"bar": "missed, with a mean error in a change of 0.92 eV, against a bar of 0.35 and 1.76 for predicting no change", "least_change_taken_as_resolved": "0.95 eV"}, "conduction offset": {"bar": "missed, with a mean error in a change of 0.70 eV, against a bar of 0.35 and 1.42 for predicting no change", "least_change_taken_as_resolved": "0.95 eV"}}}, "warnings": ["Nothing tests how far the two crystals would react in time, or whether this interface could be grown. Other faces, endings or oxygen contents can give very different values."], "caution": "Some of these results are doubtful; see the notes after them.", "substrate": {"formula": "SrMg2Bi2", "space_group": "P-3m1", "lattice_lengths_A": [4.796, 4.796, 7.939], "face": "(0001)", "cells_in_the_ending": 1, "outer_planes_before_relaxing": "Mg, Bi at 1.0 Å, Sr at 3.0 Å", "on_the_relaxed_bare_face": "each element's outermost atom lies at a depth of 0.0 Å for Mg, 0.6 Å for Bi and 2.7 Å for Sr", "hse06_gap_eV": 0.48, "r2scan_rvv10_gap_without_spin_orbit_coupling_eV": 1.14, "spin_orbit_coupling_included": true, "bare_ionisation_energy_eV": 3.39, "bare_electron_affinity_eV": 2.91}, "film": {"formula": "PtS2", "space_group": "P-3m1", "lattice_lengths_A": [3.556, 3.556, 5.094], "face": "(0001)", "cells_in_the_ending": 1, "outer_planes_before_relaxing": "S, Pt at 1.2 Å, S at 2.5 Å", "on_the_relaxed_bare_face": "each element's outermost atom lies at a depth of 0.0 Å for S and 1.2 Å for Pt", "note": "The lattice lengths are the unstrained crystal's, and the bare levels the strained film's.", "hse06_gap_eV": 1.2, "r2scan_rvv10_gap_without_spin_orbit_coupling_eV": 0.73, "spin_orbit_coupling_included": true, "bare_ionisation_energy_eV": 6.01, "bare_electron_affinity_eV": 4.81}, "fit": "7 cells of PtS₂(0001) on 4 of SrMg₂Bi₂(0001), with [1-540] along [11-20], in 79.7 Å² and 165 atoms; the film is strained by +1.9% and +1.9% in the plane and −3.0% along its normal", "values": {"valence_offset_eV": null, "conduction_offset_eV": null, "work_of_separation_J_per_m2": 0.56, "shortest_distance_across_A": 2.58, "interface_dipole_eV": null, "alignment": null}, "standard_errors": {"valence_offset_eV": null, "conduction_offset_eV": null, "interface_dipole_eV": null}, "definitions": {"valence_offset_eV": "The film's valence edge less the substrate's.", "conduction_offset_eV": "The film's conduction edge less the substrate's.", "work_of_separation_J_per_m2": "The energy to part the interface into two relaxed slabs, with the film still strained.", "shortest_distance_across_A": "The shortest distance between an atom of the substrate and one of the film.", "interface_dipole_eV": "How far joining raises the film's levels against the substrate's, from where a common vacuum level puts them.", "standard_errors": "Rough allowances for tied endings, a field in a slab, charge in r²SCAN's bands or a semimetal's gap on the k-mesh. They aren't statistical, and leave out the method's own error."}, "search": ["the learned potential PET-MAD, with D3's dispersion, relaxed 32 placings, and has a work of separation of 0.74 J/m² for this one", "SrMg₂Bi₂ ends, before relaxing and in one cell of its face, in Mg, Bi at 1.0 Å, Sr at 3.0 Å", "PtS₂ ends, before relaxing and in one cell of its face, in S, Pt at 1.2 Å, S at 2.5 Å"], "other_endings": [], "bonding": "shortest distance across 2.58 Å (S–Mg, the film's atom first); contacts within 1.17 times their covalent radii and 0.7 Å of both atoms' shortest: S–Mg 5.0 per nm² at 2.58–2.82 Å", "structure": {"cell_A": [[9.592, 0.0, 0.0], [-4.796, 8.307, 0.0], [0.0, 0.0, 60.48]], "symbols": "Mg Bi Sr Bi Mg Mg Bi Sr Bi Mg Mg Bi Sr Bi Mg Mg Bi Sr Bi Mg Mg Bi Sr Bi Mg Mg Bi Sr Bi Mg Mg Bi Sr Bi Mg Mg Bi Sr Bi Mg Mg Bi Sr Bi Mg Mg Bi Sr Bi Mg Mg Bi Sr Bi Mg Mg Bi Sr Bi Mg S Pt S S Pt S S Pt S S Pt S S Pt S S Pt S S Pt S S Pt S S Pt S S Pt S S Pt S S Pt S S Pt S S Pt S S Pt S S Pt S S Pt S S Pt S S Pt S S Pt S S Pt S S Pt S S Pt S S Pt S S Pt S S Pt S S Pt S S Pt S S Pt S S Pt S S Pt S S Pt S S Pt S S Pt S S Pt S", "substrate_atoms": 60, "positions_from_the_learned_potential_A": [[2.4, 1.39, 7.17], [-0.0, 2.77, 7.74], [0.0, 0.0, 9.87], [2.4, 1.38, 11.9], [-0.0, 2.77, 12.86], [2.4, 1.38, 14.85], [-0.0, 2.77, 15.81], [0.0, 0.0, 17.83], [2.4, 1.38, 19.84], [-0.0, 2.77, 20.8], [2.4, 1.38, 22.79], [-0.0, 2.77, 23.75], [4.76, 8.29, 25.83], [2.34, 1.34, 27.67], [0.06, 2.81, 28.8], [-0.0, 5.54, 7.17], [-2.4, 6.92, 7.74], [-2.39, 4.16, 9.87], [-0.0, 5.54, 11.9], [-2.4, 6.92, 12.86], [-0.0, 5.54, 14.85], [-2.4, 6.92, 15.81], [7.19, 4.15, 17.83], [-0.0, 5.54, 19.84], [-2.4, 6.92, 20.8], [-0.0, 5.54, 22.79], [-2.4, 6.92, 23.75], [-2.39, 4.17, 25.83], [0.04, 5.52, 27.67], [-2.29, 6.9, 28.64], [7.19, 1.39, 7.17], [4.8, 2.77, 7.74], [4.8, 0.0, 9.87], [7.19, 1.38, 11.9], [4.8, 2.77, 12.86], [7.19, 1.38, 14.85], [4.8, 2.77, 15.81], [4.8, -0.0, 17.83], [7.19, 1.38, 19.84], [4.8, 2.77, 20.8], [7.19, 1.38, 22.79], [4.8, 2.77, 23.75], [4.8, 0.01, 25.82], [7.21, 1.45, 27.7], [4.72, 2.62, 28.67], [4.79, 5.54, 7.17], [2.4, 6.92, 7.74], [2.4, 4.16, 9.87], [4.8, 5.54, 11.9], [2.4, 6.92, 12.86], [4.8, 5.54, 14.85], [2.4, 6.92, 15.81], [2.4, 4.15, 17.83], [4.8, 5.54, 19.84], [2.4, 6.92, 20.8], [4.8, 5.54, 22.79], [2.4, 6.92, 23.75], [2.42, 4.13, 25.83], [4.78, 5.51, 27.9], [2.33, 7.03, 28.63], [0.57, 6.19, 53.31], [2.62, 5.8, 52.11], [1.25, 4.22, 50.93], [0.57, 6.2, 48.35], [2.62, 5.81, 47.17], [1.25, 4.22, 45.98], [0.57, 6.2, 43.41], [2.62, 5.81, 42.22], [1.25, 4.22, 41.04], [0.57, 6.2, 38.47], [2.62, 5.81, 37.28], [1.25, 4.22, 36.1], [0.55, 6.22, 33.47], [2.63, 5.79, 32.3], [1.22, 4.16, 31.06], [2.62, 0.26, 53.31], [-0.12, 8.17, 52.11], [-1.49, 6.59, 50.93], [2.62, 0.27, 48.35], [-0.12, 8.18, 47.17], [-1.49, 6.6, 45.98], [2.62, 0.27, 43.41], [-0.12, 8.18, 42.22], [-1.49, 6.6, 41.04], [2.62, 0.27, 38.47], [-0.12, 8.18, 37.28], [-1.49, 6.6, 36.1], [2.66, 0.28, 33.47], [-0.11, 8.18, 32.24], [-1.54, 6.6, 31.09], [-2.86, 5.01, 53.31], [-0.8, 4.61, 52.11], [7.42, 3.03, 50.93], [-2.86, 5.02, 48.35], [-0.8, 4.62, 47.17], [7.42, 3.04, 45.98], [-2.86, 5.02, 43.41], [-0.8, 4.62, 42.22], [7.42, 3.04, 41.04], [-2.86, 5.02, 38.47], [-0.8, 4.62, 37.28], [7.42, 3.04, 36.1], [-2.84, 5.02, 33.5], [-0.81, 4.61, 32.28], [7.45, 3.03, 31.09], [-0.12, 2.63, 53.31], [1.94, 2.24, 52.11], [0.57, 0.66, 50.93], [-0.12, 2.64, 48.35], [1.94, 2.25, 47.17], [0.57, 0.66, 45.98], [-0.12, 2.64, 43.41], [1.94, 2.25, 42.22], [0.57, 0.66, 41.04], [-0.12, 2.64, 38.47], [1.94, 2.25, 37.28], [0.57, 0.66, 36.1], [-0.11, 2.64, 33.47], [1.94, 2.25, 32.28], [0.55, 0.69, 31.07], [3.99, 7.38, 53.31], [-3.54, 6.98, 52.11], [4.68, 5.4, 50.93], [3.99, 7.39, 48.35], [-3.54, 6.99, 47.17], [4.68, 5.41, 45.98], [3.99, 7.39, 43.41], [-3.54, 6.99, 42.22], [4.68, 5.41, 41.04], [3.99, 7.39, 38.47], [-3.54, 6.99, 37.28], [4.68, 5.41, 36.1], [3.99, 7.38, 33.49], [-3.55, 7.0, 32.31], [4.69, 5.41, 31.15], [3.31, 3.82, 53.31], [5.36, 3.42, 52.11], [3.99, 1.84, 50.93], [3.31, 3.83, 48.35], [5.36, 3.43, 47.17], [3.99, 1.85, 45.98], [3.31, 3.83, 43.41], [5.36, 3.43, 42.22], [3.99, 1.85, 41.04], [3.31, 3.83, 38.47], [5.36, 3.43, 37.28], [3.99, 1.85, 36.1], [3.31, 3.82, 33.49], [5.38, 3.44, 32.32], [4.03, 1.9, 31.09], [6.05, 1.45, 53.31], [8.1, 1.05, 52.11], [1.94, 7.78, 50.93], [6.05, 1.46, 48.35], [8.1, 1.06, 47.17], [1.94, 7.78, 45.98], [6.05, 1.46, 43.41], [8.1, 1.06, 42.22], [1.94, 7.78, 41.04], [6.05, 1.46, 38.47], [8.1, 1.06, 37.28], [1.94, 7.78, 36.1], [6.05, 1.42, 33.48], [8.12, 1.05, 32.29], [1.98, 7.74, 31.09]], "relaxed_positions_A": [[2.4, 1.39, 7.17], [-0.0, 2.77, 7.74], [0.0, 0.0, 9.87], [2.4, 1.38, 11.9], [0.0, 2.77, 12.86], [2.4, 1.38, 14.85], [0.0, 2.77, 15.81], [0.0, 0.0, 17.83], [2.4, 1.38, 19.84], [0.0, 2.77, 20.8], [2.4, 1.38, 22.79], [0.0, 2.77, 23.75], [4.77, 8.31, 25.78], [2.33, 1.34, 27.76], [0.02, 2.77, 28.9], [-0.0, 5.54, 7.17], [-2.4, 6.92, 7.74], [-2.39, 4.16, 9.87], [0.0, 5.54, 11.9], [-2.4, 6.92, 12.86], [0.0, 5.54, 14.85], [-2.4, 6.92, 15.81], [7.19, 4.15, 17.83], [0.0, 5.54, 19.84], [-2.4, 6.92, 20.8], [0.0, 5.54, 22.79], [-2.4, 6.92, 23.75], [-2.38, 4.16, 25.79], [0.05, 5.5, 27.78], [-2.31, 6.9, 28.64], [7.19, 1.39, 7.17], [4.8, 2.77, 7.74], [4.8, 0.0, 9.87], [7.19, 1.38, 11.9], [4.8, 2.77, 12.86], [7.19, 1.38, 14.85], [4.8, 2.77, 15.81], [4.8, 0.0, 17.83], [7.19, 1.38, 19.84], [4.8, 2.77, 20.8], [7.19, 1.38, 22.79], [4.8, 2.77, 23.75], [4.79, -0.0, 25.79], [7.2, 1.44, 27.79], [4.72, 2.65, 28.67], [4.79, 5.54, 7.17], [2.4, 6.92, 7.74], [2.4, 4.16, 9.87], [4.8, 5.54, 11.9], [2.4, 6.92, 12.86], [4.8, 5.54, 14.85], [2.4, 6.92, 15.81], [2.4, 4.15, 17.83], [4.8, 5.54, 19.84], [2.4, 6.92, 20.8], [4.8, 5.54, 22.79], [2.4, 6.92, 23.75], [2.4, 4.13, 25.79], [4.79, 5.51, 27.89], [2.35, 7.01, 28.64], [0.57, 6.2, 53.21], [2.63, 5.8, 52.01], [1.26, 4.22, 50.84], [0.57, 6.21, 48.26], [2.63, 5.81, 47.07], [1.26, 4.23, 45.88], [0.57, 6.21, 43.31], [2.63, 5.81, 42.13], [1.26, 4.23, 40.94], [0.57, 6.21, 38.37], [2.63, 5.81, 37.19], [1.26, 4.23, 36.0], [0.56, 6.23, 33.47], [2.63, 5.81, 32.31], [1.21, 4.16, 31.04], [2.63, 0.27, 53.21], [-0.11, 8.18, 52.01], [-1.48, 6.6, 50.84], [2.63, 0.27, 48.26], [-0.11, 8.19, 47.07], [-1.48, 6.6, 45.88], [2.63, 0.27, 43.31], [-0.11, 8.19, 42.13], [-1.48, 6.6, 40.94], [2.63, 0.27, 38.37], [-0.11, 8.19, 37.19], [-1.48, 6.6, 36.0], [2.67, 0.28, 33.48], [-0.1, 8.19, 32.24], [-1.52, 6.61, 31.08], [-2.85, 5.01, 53.21], [-0.8, 4.62, 52.01], [7.42, 3.04, 50.84], [-2.85, 5.02, 48.26], [-0.8, 4.63, 47.07], [7.43, 3.04, 45.88], [-2.85, 5.02, 43.31], [-0.8, 4.63, 42.13], [7.43, 3.04, 40.94], [-2.85, 5.02, 38.37], [-0.8, 4.63, 37.19], [7.43, 3.04, 36.0], [-2.84, 5.02, 33.5], [-0.8, 4.62, 32.3], [7.49, 3.04, 31.06], [-0.11, 2.64, 53.21], [1.94, 2.24, 52.01], [0.57, 0.66, 50.84], [-0.11, 2.65, 48.26], [1.94, 2.25, 47.07], [0.57, 0.67, 45.88], [-0.11, 2.65, 43.31], [1.94, 2.25, 42.13], [0.57, 0.67, 40.94], [-0.11, 2.65, 38.37], [1.94, 2.25, 37.19], [0.57, 0.67, 36.0], [-0.11, 2.65, 33.48], [1.94, 2.26, 32.29], [0.56, 0.73, 31.05], [4.0, 7.39, 53.21], [-3.54, 6.99, 52.01], [4.68, 5.41, 50.84], [4.0, 7.39, 48.26], [-3.54, 7.0, 47.07], [4.68, 5.42, 45.88], [4.0, 7.39, 43.31], [-3.54, 7.0, 42.13], [4.68, 5.42, 40.94], [4.0, 7.39, 38.37], [-3.54, 7.0, 37.19], [4.68, 5.42, 36.0], [4.0, 7.4, 33.49], [-3.53, 7.01, 32.32], [4.69, 5.42, 31.12], [3.31, 3.83, 53.21], [5.37, 3.43, 52.01], [4.0, 1.85, 50.84], [3.31, 3.83, 48.26], [5.37, 3.44, 47.07], [4.0, 1.86, 45.88], [3.31, 3.83, 43.31], [5.37, 3.44, 42.13], [4.0, 1.86, 40.94], [3.31, 3.83, 38.37], [5.37, 3.44, 37.19], [4.0, 1.86, 36.0], [3.31, 3.84, 33.49], [5.38, 3.44, 32.33], [4.03, 1.91, 31.08], [6.05, 1.45, 53.21], [8.11, 1.06, 52.01], [1.94, 7.78, 50.84], [6.05, 1.46, 48.26], [8.11, 1.07, 47.07], [1.94, 7.79, 45.88], [6.05, 1.46, 43.31], [8.11, 1.07, 42.13], [1.94, 7.79, 40.94], [6.05, 1.46, 38.37], [8.11, 1.07, 37.19], [1.94, 7.79, 36.0], [6.05, 1.43, 33.47], [8.13, 1.06, 32.29], [1.98, 7.76, 31.08]], "largest_force_eV_per_A": 0.018}, "notes_on_the_results": {"warnings": ["The comparison with measurements had no search of the whole zone, and took every spin–orbit shift from r²SCAN, so it doesn't test how the edges of SrMg₂Bi₂ are found here."], "why_null": "Values of valence_offset_eV, conduction_offset_eV, interface_dipole_eV and alignment that aren't known to be sound are left out."}, "run_times": ["structure search with the learned potential PET-MAD and D3 (165 atoms): 328 s on 16 vCPUs (AMD EPYC).", "r²SCAN+rVV10 potentials and edges of a bulk crystal in our DFT code, 2 runs (3 to 5 atoms): 4 to 5 s each on 16 vCPUs (AMD EPYC).", "HSE06 band edges of a bulk crystal in our DFT code, 2 runs (3 to 5 atoms): 6 to 10 s each on 16 vCPUs (AMD EPYC, Intel Xeon).", "r²SCAN+rVV10 relaxation of a slab in our DFT code, 3 runs (60 to 165 atoms): 39 to 475 s each on 16 vCPUs (AMD EPYC, Intel Xeon).", "r²SCAN+rVV10 single point of a slab in our DFT code (165 atoms): 297 s on 60 vCPUs (AMD EPYC).", "r²SCAN+rVV10 single point of a slab in our DFT code, 2 runs (60 to 105 atoms): 65 to 107 s each on 16 vCPUs (AMD EPYC).", "HSE06 band edges of SrMg₂Bi₂, at listed points and over the zone, in our DFT code (5 atoms): 22 s on 16 vCPUs (Intel Xeon).", "HSE06 band edges of SrMg₂Bi₂ over the zone, without and with spin–orbit coupling, each started from r²SCAN, in our DFT code (5 atoms): 219 s on 16 vCPUs (Intel Xeon).", "HSE06 band edges of PtS₂, at listed points and over the zone, in our DFT code (3 atoms): 11 s on 16 vCPUs (AMD EPYC)."]}